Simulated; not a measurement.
{"material": "F-43m CdS(110) on P4₂/nmc HfO₂(100)", "family": "junctions of semiconductors and insulators", "design": {"substrate": "HfO2 P4_2/nmc", "film": "CdS F-43m", "fit": 1}, "method": "One abrupt interface between two stoichiometric slabs in vacuum, at 0 K, with the film strained to the substrate. Indices are on the axes of each space group's standard setting. Each crystal was relaxed beforehand in r²SCAN+rVV10 in VASP. The learned potential PET-MAD ranked its faces and endings, and with D3 chose the arrangement, and but for magnetic metals and some other magnets set the film's thinning and inner displacements and each slab's far face, which DFT holds as they are. r²SCAN+rVV10 in our DFT code (PAW, 480 eV, dipole correction) relaxed up to 6 Å on each side of the interface, and the same atoms of each slab alone, for up to three pairs of endings. The values are those of the pair with the highest work of separation less the cost of its two cuts, which is the potential's less what the bare slabs gain in DFT. Band edges are those of the unstrained bulk crystals in HSE06, plus any spin–orbit shift from r²SCAN in VASP, lined up by the atoms' potentials in each slab's middle, and followed to the interface along any field there.", "check_against_measurements": {"summary": "The valence offsets were compared with published measurements on 103 pairs, whatever face was measured, and the conduction offsets on 40, many of them derived from measured gaps. They were 0.91 and 0.93 eV off (root mean square). Half of the valence offsets were within 0.38 eV, but 19 missed by over 1 eV, and the worst by 3.9 eV. Sorted afterwards, those with a face that is said to be made neutral by a partly filled plane, or with a warning of a field, did no better than predicting no change, and those with a gap of over 6 eV were about 1.2 eV off. The work and the dipole are unchecked. About a fifth of the library was added after this comparison: most of its magnets, ordered alloys and semimetals, every crystal of over 24 atoms, and those with Pr, Nd or a noble gas.", "properties": {"valence offset": {"bar": "missed, with a mean error in a change of 0.92 eV, against a bar of 0.35 and 1.76 for predicting no change", "least_change_taken_as_resolved": "0.95 eV"}, "conduction offset": {"bar": "missed, with a mean error in a change of 0.70 eV, against a bar of 0.35 and 1.42 for predicting no change", "least_change_taken_as_resolved": "0.95 eV"}}}, "known_limit": "Our DFT code often warns that a k-mesh, which is shifted off Γ, lacks the crystal's symmetry. For 107 bulk crystals with that warning, the HSE06 gaps were within 0.1 eV of VASP's. Its effect on the slabs is untested.", "warnings": ["Nothing tests how far the two crystals would react in time, or whether this interface could be grown. Other faces, endings or oxygen contents can give very different values."], "caution": "Some of these results are doubtful; see the notes after them.", "substrate": {"formula": "HfO2", "space_group": "P4_2/nmc", "lattice_lengths_A": [3.564, 3.564, 5.152], "face": "(100)", "cells_in_the_ending": 1, "outer_planes_before_relaxing": "HfO₂, HfO₂ at 1.8 Å", "on_the_relaxed_bare_face": "each element's outermost atom lies at a depth of 0.0 Å for O and 0.3 Å for Hf", "hse06_gap_eV": 6.3, "r2scan_rvv10_gap_without_spin_orbit_coupling_eV": 5.16, "spin_orbit_coupling_included": true, "bare_ionisation_energy_eV": 7.19, "bare_electron_affinity_eV": 0.88}, "film": {"formula": "CdS", "space_group": "F-43m", "lattice_lengths_A": [5.862, 5.862, 5.862], "face": "(110)", "cells_in_the_ending": 1, "outer_planes_before_relaxing": "CdS, CdS at 2.1 Å", "on_the_relaxed_bare_face": "each element's outermost atom lies at a depth of 0.0 Å for S and 0.6 Å for Cd", "note": "The lattice lengths are the unstrained crystal's, and the bare levels the strained film's.", "hse06_gap_eV": 2.11, "r2scan_rvv10_gap_without_spin_orbit_coupling_eV": 1.5, "spin_orbit_coupling_included": true, "bare_ionisation_energy_eV": 6.68, "bare_electron_affinity_eV": 4.57}, "fit": "3 cells of CdS(110) on 4 of HfO₂(100), with [1-1-2] along [010], in 73.5 Å² and 198 atoms; the film is strained by +1.5% and −0.7% in the plane and −0.4% along its normal", "values": {"valence_offset_eV": 1.63, "conduction_offset_eV": -2.56, "work_of_separation_J_per_m2": 0.67, "shortest_distance_across_A": 2.23, "interface_dipole_eV": 1.13, "alignment": "straddling (type I), with the lower conduction edge in CdS and the higher valence edge in CdS"}, "standard_errors": {}, "definitions": {"valence_offset_eV": "The film's valence edge less the substrate's.", "conduction_offset_eV": "The film's conduction edge less the substrate's.", "work_of_separation_J_per_m2": "The energy to part the interface into two relaxed slabs, with the film still strained.", "shortest_distance_across_A": "The shortest distance between an atom of the substrate and one of the film.", "interface_dipole_eV": "How far joining raises the film's levels against the substrate's, from where a common vacuum level puts them."}, "search": ["the learned potential PET-MAD, with D3's dispersion, relaxed 32 placings, and has a work of separation of 0.67 J/m² for this one", "HfO₂ ends, before relaxing and in one cell of its face, in HfO₂, HfO₂ at 1.8 Å", "CdS ends, before relaxing and in one cell of its face, in CdS, CdS at 2.1 Å"], "other_endings": [], "bonding": "shortest distance across 2.23 Å (Cd–O, the film's atom first); contacts within 1.17 times their covalent radii and 0.7 Å of both atoms' shortest: Cd–O 5.4 per nm² at 2.23–2.36 Å, S–Hf 4.1 per nm² at 2.62–2.89 Å", "structure": {"cell_A": [[7.128, 0.0, 0.0], [0.0, 10.305, 0.0], [0.0, 0.0, 56.0]], "symbols": "Hf O O Hf O O Hf O O Hf O O Hf O O Hf O O Hf O O Hf O O Hf O O Hf O O Hf O O Hf O O Hf O O Hf O O Hf O O Hf O O Hf O O Hf O O Hf O O Hf O O Hf O O Hf O O Hf O O Hf O O Hf O O Hf O O Hf O O Hf O O Hf O O Hf O O Hf O O Hf O O Hf O O Hf O O Hf O O Hf O O Hf O O Hf O O Hf O O Hf O O Hf O O Hf O O Hf O O Hf O O Cd S Cd S Cd S Cd S Cd S Cd S Cd S Cd S Cd S Cd S Cd S Cd S Cd S Cd S Cd S Cd S Cd S Cd S Cd S Cd S Cd S Cd S Cd S Cd S Cd S Cd S Cd S Cd S Cd S Cd S Cd S Cd S Cd S", "substrate_atoms": 132, "positions_from_the_learned_potential_A": [[7.13, 2.05, 7.93], [1.78, 0.91, 7.59], [1.78, 3.34, 7.66], [1.78, 9.83, 9.2], [0.0, 0.69, 9.44], [7.13, 3.31, 9.49], [0.0, 2.52, 11.42], [1.78, 1.57, 11.41], [1.78, 4.14, 11.26], [1.78, 0.0, 13.1], [0.0, 1.04, 13.1], [0.0, 3.61, 13.1], [0.0, 2.58, 14.88], [1.78, 1.54, 14.88], [1.78, 4.11, 14.88], [1.78, 0.0, 16.66], [0.0, 1.04, 16.66], [0.0, 3.61, 16.66], [0.0, 2.58, 18.44], [1.78, 1.54, 18.44], [1.78, 4.11, 18.44], [1.78, 0.0, 20.22], [0.0, 1.04, 20.22], [0.0, 3.61, 20.22], [0.02, 2.53, 21.92], [1.79, 1.54, 22.01], [1.83, 4.16, 22.03], [1.84, 10.09, 23.97], [7.1, 0.81, 23.9], [0.14, 3.39, 23.75], [0.04, 2.21, 25.45], [1.94, 1.27, 25.44], [1.43, 3.72, 25.85], [7.13, 7.2, 7.93], [1.78, 6.06, 7.59], [1.78, 8.49, 7.66], [1.78, 4.68, 9.2], [0.0, 5.85, 9.44], [7.13, 8.47, 9.49], [0.0, 7.67, 11.42], [1.78, 6.72, 11.41], [1.78, 9.29, 11.26], [1.78, 5.15, 13.1], [0.0, 6.19, 13.1], [0.0, 8.77, 13.1], [0.0, 7.73, 14.88], [1.78, 6.69, 14.88], [1.78, 9.27, 14.88], [1.78, 5.15, 16.66], [0.0, 6.19, 16.66], [0.0, 8.77, 16.66], [0.0, 7.73, 18.44], [1.78, 6.69, 18.44], [1.78, 9.27, 18.44], [1.78, 5.15, 20.22], [0.0, 6.19, 20.22], [0.0, 8.77, 20.22], [7.12, 7.72, 21.94], [1.75, 6.73, 21.92], [1.73, 9.3, 22.03], [1.72, 4.81, 24.1], [7.1, 5.97, 23.96], [7.07, 8.56, 23.85], [0.07, 7.4, 25.5], [1.82, 6.29, 25.69], [1.79, 8.78, 25.57], [3.56, 2.05, 7.93], [5.35, 0.91, 7.59], [5.35, 3.34, 7.66], [5.35, 9.83, 9.2], [3.57, 0.69, 9.44], [3.56, 3.31, 9.49], [3.57, 2.52, 11.42], [5.35, 1.57, 11.41], [5.34, 4.14, 11.26], [5.35, 0.0, 13.1], [3.56, 1.04, 13.1], [3.56, 3.61, 13.1], [3.56, 2.58, 14.88], [5.35, 1.54, 14.88], [5.35, 4.11, 14.88], [5.35, 0.0, 16.66], [3.56, 1.04, 16.66], [3.56, 3.61, 16.66], [3.56, 2.58, 18.44], [5.35, 1.54, 18.44], [5.35, 4.11, 18.44], [5.35, 0.0, 20.22], [3.56, 1.04, 20.22], [3.56, 3.61, 20.22], [3.57, 2.55, 21.97], [5.36, 1.6, 21.88], [5.3, 4.13, 22.08], [5.36, 9.98, 24.0], [3.71, 0.88, 23.78], [3.44, 3.48, 23.92], [3.73, 2.25, 25.48], [5.34, 1.06, 25.82], [5.49, 3.53, 25.44], [3.56, 7.2, 7.93], [5.35, 6.06, 7.59], [5.35, 8.49, 7.66], [5.35, 4.68, 9.2], [3.57, 5.85, 9.44], [3.56, 8.47, 9.49], [3.57, 7.67, 11.42], [5.35, 6.72, 11.41], [5.34, 9.29, 11.26], [5.35, 5.15, 13.1], [3.56, 6.19, 13.1], [3.56, 8.77, 13.1], [3.56, 7.73, 14.88], [5.35, 6.69, 14.88], [5.35, 9.27, 14.88], [5.35, 5.15, 16.66], [3.56, 6.19, 16.66], [3.56, 8.77, 16.66], [3.56, 7.73, 18.44], [5.35, 6.69, 18.44], [5.35, 9.27, 18.44], [5.35, 5.15, 20.22], [3.56, 6.19, 20.22], [3.56, 8.77, 20.22], [3.55, 7.65, 21.91], [5.35, 6.7, 21.97], [5.38, 9.29, 22.03], [5.31, 4.91, 23.99], [3.51, 6.04, 23.77], [3.55, 8.65, 23.72], [3.49, 7.44, 25.3], [5.2, 6.27, 25.68], [5.19, 8.78, 25.67], [6.45, 9.61, 47.77], [1.45, 0.39, 48.41], [2.57, 9.88, 46.32], [2.56, 7.33, 46.16], [6.14, 9.86, 44.1], [1.39, 0.45, 44.19], [2.54, 9.9, 42.1], [2.54, 7.35, 42.09], [6.1, 9.9, 40.03], [1.35, 0.48, 40.03], [2.54, 9.9, 37.97], [2.54, 7.35, 37.96], [6.1, 9.9, 35.9], [1.35, 0.48, 35.9], [2.54, 9.9, 33.84], [2.54, 7.35, 33.83], [6.02, 9.93, 31.73], [1.29, 0.43, 31.74], [2.15, 10.03, 29.38], [2.97, 7.4, 29.44], [5.71, 9.91, 27.63], [0.54, 1.19, 28.06], [1.7, 2.75, 47.77], [3.82, 3.82, 48.41], [4.94, 3.01, 46.32], [4.94, 0.46, 46.16], [1.39, 3.0, 44.1], [3.76, 3.89, 44.19], [4.92, 3.03, 42.1], [4.92, 0.48, 42.09], [1.35, 3.03, 40.03], [3.73, 3.91, 40.03], [4.92, 3.03, 37.97], [4.92, 0.48, 37.96], [1.35, 3.03, 35.9], [3.73, 3.91, 35.9], [4.92, 3.03, 33.84], [4.92, 0.48, 33.83], [1.39, 2.96, 31.82], [3.73, 3.96, 31.8], [5.06, 2.79, 29.94], [4.58, 0.35, 29.76], [1.41, 3.65, 28.08], [3.86, 3.57, 27.87], [4.08, 6.18, 47.77], [6.2, 7.26, 48.41], [0.19, 6.44, 46.32], [0.18, 3.9, 46.16], [3.76, 6.43, 44.1], [6.14, 7.32, 44.19], [0.16, 6.46, 42.1], [0.17, 3.91, 42.09], [3.73, 6.46, 40.03], [6.11, 7.35, 40.03], [0.16, 6.46, 37.97], [0.17, 3.91, 37.96], [3.73, 6.46, 35.9], [6.11, 7.35, 35.9], [0.16, 6.46, 33.84], [0.17, 3.91, 33.83], [3.78, 6.53, 31.73], [6.16, 7.42, 31.85], [0.68, 6.69, 30.1], [0.05, 4.22, 30.02], [4.74, 5.89, 27.98], [6.64, 7.54, 28.04]], "relaxed_positions_A": [[7.13, 2.05, 7.93], [1.78, 0.91, 7.59], [1.78, 3.34, 7.66], [1.78, 9.83, 9.2], [0.0, 0.69, 9.44], [7.13, 3.31, 9.49], [0.0, 2.52, 11.42], [1.78, 1.57, 11.41], [1.78, 4.14, 11.26], [1.78, 0.0, 13.1], [0.0, 1.04, 13.1], [0.0, 3.61, 13.1], [0.0, 2.58, 14.88], [1.78, 1.54, 14.88], [1.78, 4.11, 14.88], [1.78, 0.0, 16.66], [0.0, 1.04, 16.66], [0.0, 3.61, 16.66], [0.0, 2.58, 18.44], [1.78, 1.54, 18.44], [1.78, 4.11, 18.44], [1.78, 0.0, 20.22], [0.0, 1.04, 20.22], [0.0, 3.61, 20.22], [0.02, 2.52, 21.92], [1.8, 1.53, 22.02], [1.83, 4.15, 22.03], [1.84, 10.1, 23.96], [7.09, 0.82, 23.88], [0.14, 3.4, 23.75], [0.04, 2.2, 25.43], [1.93, 1.27, 25.42], [1.42, 3.72, 25.85], [7.13, 7.2, 7.93], [1.78, 6.06, 7.59], [1.78, 8.49, 7.66], [1.78, 4.68, 9.2], [0.0, 5.85, 9.44], [7.13, 8.47, 9.49], [0.0, 7.67, 11.42], [1.78, 6.72, 11.41], [1.78, 9.29, 11.26], [1.78, 5.15, 13.1], [0.0, 6.19, 13.1], [0.0, 8.77, 13.1], [0.0, 7.73, 14.88], [1.78, 6.69, 14.88], [1.78, 9.27, 14.88], [1.78, 5.15, 16.66], [0.0, 6.19, 16.66], [0.0, 8.77, 16.66], [0.0, 7.73, 18.44], [1.78, 6.69, 18.44], [1.78, 9.27, 18.44], [1.78, 5.15, 20.22], [0.0, 6.19, 20.22], [0.0, 8.77, 20.22], [7.12, 7.72, 21.94], [1.75, 6.73, 21.92], [1.73, 9.29, 22.03], [1.71, 4.81, 24.09], [7.09, 5.98, 23.95], [7.06, 8.57, 23.85], [0.08, 7.39, 25.49], [1.82, 6.29, 25.68], [1.79, 8.78, 25.56], [3.56, 2.05, 7.93], [5.35, 0.91, 7.59], [5.35, 3.34, 7.66], [5.35, 9.83, 9.2], [3.57, 0.69, 9.44], [3.56, 3.31, 9.49], [3.57, 2.52, 11.42], [5.35, 1.57, 11.41], [5.34, 4.14, 11.26], [5.35, 0.0, 13.1], [3.56, 1.04, 13.1], [3.56, 3.61, 13.1], [3.56, 2.58, 14.88], [5.35, 1.54, 14.88], [5.35, 4.11, 14.88], [5.35, 0.0, 16.66], [3.56, 1.04, 16.66], [3.56, 3.61, 16.66], [3.56, 2.58, 18.44], [5.35, 1.54, 18.44], [5.35, 4.11, 18.44], [5.35, 0.0, 20.22], [3.56, 1.04, 20.22], [3.56, 3.61, 20.22], [3.57, 2.56, 21.97], [5.36, 1.6, 21.88], [5.29, 4.13, 22.07], [5.36, 9.97, 24.0], [3.72, 0.9, 23.78], [3.44, 3.49, 23.92], [3.73, 2.25, 25.47], [5.35, 1.05, 25.81], [5.47, 3.52, 25.43], [3.56, 7.2, 7.93], [5.35, 6.06, 7.59], [5.35, 8.49, 7.66], [5.35, 4.68, 9.2], [3.57, 5.85, 9.44], [3.56, 8.47, 9.49], [3.57, 7.67, 11.42], [5.35, 6.72, 11.41], [5.34, 9.29, 11.26], [5.35, 5.15, 13.1], [3.56, 6.19, 13.1], [3.56, 8.77, 13.1], [3.56, 7.73, 14.88], [5.35, 6.69, 14.88], [5.35, 9.27, 14.88], [5.35, 5.15, 16.66], [3.56, 6.19, 16.66], [3.56, 8.77, 16.66], [3.56, 7.73, 18.44], [5.35, 6.69, 18.44], [5.35, 9.27, 18.44], [5.35, 5.15, 20.22], [3.56, 6.19, 20.22], [3.56, 8.77, 20.22], [3.55, 7.65, 21.91], [5.35, 6.7, 21.97], [5.38, 9.29, 22.03], [5.31, 4.91, 23.99], [3.51, 6.05, 23.77], [3.56, 8.65, 23.72], [3.5, 7.44, 25.3], [5.19, 6.26, 25.69], [5.19, 8.78, 25.68], [6.47, 9.62, 47.78], [1.46, 0.39, 48.42], [2.58, 9.88, 46.34], [2.57, 7.34, 46.18], [6.15, 9.87, 44.12], [1.4, 0.45, 44.2], [2.55, 9.9, 42.11], [2.56, 7.35, 42.11], [6.12, 9.9, 40.05], [1.37, 0.48, 40.04], [2.55, 9.9, 37.98], [2.56, 7.35, 37.98], [6.12, 9.9, 35.92], [1.37, 0.48, 35.91], [2.55, 9.9, 33.85], [2.56, 7.35, 33.85], [6.04, 9.93, 31.75], [1.31, 0.43, 31.76], [2.16, 10.01, 29.41], [2.98, 7.39, 29.45], [5.71, 9.92, 27.63], [0.57, 1.17, 28.07], [1.71, 2.75, 47.78], [3.84, 3.82, 48.42], [4.96, 3.01, 46.34], [4.95, 0.47, 46.18], [1.4, 3.0, 44.12], [3.78, 3.89, 44.2], [4.93, 3.03, 42.11], [4.93, 0.48, 42.11], [1.36, 3.03, 40.05], [3.74, 3.92, 40.04], [4.93, 3.03, 37.98], [4.93, 0.48, 37.98], [1.36, 3.03, 35.92], [3.74, 3.92, 35.91], [4.93, 3.03, 33.85], [4.93, 0.48, 33.85], [1.4, 2.96, 31.82], [3.73, 3.96, 31.81], [5.05, 2.78, 29.95], [4.59, 0.34, 29.78], [1.4, 3.65, 28.08], [3.86, 3.57, 27.87], [4.09, 6.18, 47.78], [6.21, 7.26, 48.42], [0.2, 6.44, 46.34], [0.2, 3.9, 46.18], [3.77, 6.43, 44.12], [6.15, 7.32, 44.2], [0.18, 6.46, 42.11], [0.18, 3.92, 42.11], [3.74, 6.46, 40.05], [6.12, 7.35, 40.04], [0.18, 6.46, 37.98], [0.18, 3.92, 37.98], [3.74, 6.46, 35.92], [6.12, 7.35, 35.91], [0.18, 6.46, 33.85], [0.18, 3.92, 33.85], [3.8, 6.53, 31.74], [6.17, 7.42, 31.86], [0.68, 6.68, 30.1], [0.05, 4.22, 30.03], [4.78, 5.88, 27.98], [6.65, 7.54, 28.04]], "largest_force_eV_per_A": 0.037}, "notes_on_the_results": {"warnings": ["The joined cell has rearranged, moving an atom of Cd in CdS by 1.2 Å, and another search could end elsewhere."]}, "run_times": ["structure search with the learned potential PET-MAD and D3 (198 atoms): 447 s on 16 vCPUs (Intel Xeon).", "r²SCAN+rVV10 potentials and edges of a bulk crystal in our DFT code, 2 runs (2 to 6 atoms): 4 to 13 s each on 16 vCPUs (AMD EPYC, Intel Xeon).", "HSE06 band edges of a bulk crystal in our DFT code, 2 runs (2 to 6 atoms): 7 s each on 16 vCPUs (AMD EPYC, Intel Xeon).", "r²SCAN+rVV10 relaxation of a slab in our DFT code, 3 runs (66 to 198 atoms): 29 to 289 s each on 16 vCPUs (AMD EPYC).", "r²SCAN+rVV10 single point of a slab in our DFT code, 3 runs (66 to 198 atoms): 35 to 396 s each on 16 vCPUs (AMD EPYC)."]}